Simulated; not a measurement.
{"reaction": "Cu(acac)2 + SiCl4 → Cu(acac)Cl + SiCl3OC(CH3)(CHC(CH3)(O))", "what": "Exchange of ligands in the gas: acac on Cu changes places with Cl on the Si of SiCl4.", "abbreviations": {"acac": "acetylacetonate, C5H7O2"}, "about": "One reaction of two uncharged molecules in the gas. The first is a precursor for atomic layer or chemical vapour deposition, a fragment of one or the product of its earlier exchanges, and the other a co-reactant, etchant, by-product or radical that it may meet. Such reactions run where doses overlap, and are only analogues of those on a surface. The reaction was listed by rule, so the same pair may react faster in another way, and its molecules may never have been made. Each is taken as a monomer, though some, such as BH3 and many of Al's, dimerise. Formulas show which atoms are joined, and no multiple bonds.", "method": {"program": "PySCF 2.15.1, in Gaussian basis sets with density fitting. Elements beyond Kr have scalar-relativistic core potentials, and lighter ones no relativity.", "search": "The learned potential OrbMol-v2 searched each molecule's shapes, conformers and spins. It sought the path from random guesses with the bonds half made, and by drawing the free molecules together, and followed each saddle down on both sides. Isomers of one complex are taken to interconvert freely.", "structures": "The lowest few forms of each molecule and the lowest path's saddles were relaxed in ωB97X-D3(BJ), in def2-TZVP with def2-SVP on C and H. So were that path's intermediates, and the reactants' complex and the deepest one where the potential binds them by over 34 kJ/mol, in one whole spin. That functional also gave the harmonic vibrations (by finite differences), the dipoles, the Mayer bond orders and the Hirshfeld charges, whose free atoms are spherical, spin-restricted Hartree–Fock ones.", "energies": "Single points on those structures in def2-TZVPD, with no counterpoise correction. ωB97M-V is the main method, and each molecule has the spin that is lowest in it. Open shells are unrestricted, and so is a singlet saddle, pair's complex or molecule with a partly filled d shell, where ωB97X-D3(BJ) finds that lower. Those states were tested for stability only in that functional, from which the others start. The d⁰ molecules of Cr, Ru and Os were tested too, unless a doubt says otherwise, but are taken as open shells only where all four functionals prefer that by 8 kJ/mol or more, since exact exchange favours it. Other singlet molecules are restricted and untested. r²SCAN has no exact exchange, and usually puts barriers too low. Spin–orbit coupling is left out, but for the levels of free O, OH and halogen atoms, which are from separate first-order PBE0 runs in our DFT code.", "thermal_terms": "Ideal gases at 1 bar, of rigid rotors with unscaled harmonic vibrations, each in one conformer. The entropy of modes under about 100 cm⁻¹ is damped by Grimme's formula. All the methods share these terms.", "rates": "Transition-state theory from the free reactants over each saddle, with Eckart's tunnelling. That is in series with their meeting, as hard spheres 5 Å across, and with the products' parting, by detailed balance with such a meeting (or for a single product, with its falling apart at kT/h). They're forward rates, in the limit of high pressure, with any complex in a steady state. An error of 10 kJ/mol changes one eightfold at 300 °C. The shared entropies' error can be tenfold too, and isn't in the spread."}, "known_errors": ["Against measurements on small molecules, ωB97M-V missed three of our five marks. Its reaction enthalpies are off by 7 kJ/mol on average (8%) in 27 cases with no transition metal, which passed, and by 20 (24%) in 14 with one, which missed. Its 16 rates of abstraction are off threefold on average, which passed. Its 12 other rates are off twentyfold, and their changes between like cases by 106%, which missed. The worst are its only two of transition metals: Ti(NMe2)4 with NH3 is ten million times too slow, for no known reason, and Fe(CO)4 with H2, which changes spin, 20,000 times too fast. Its 20 activation energies are off by 7 kJ/mol (42%), which missed. In that order CCSD(T), which lacks that Ti case, is off by 6%, 16%, elevenfold, eightfold and 21%. Four more cases have no calculated rate. Nearly all the rates are of silanes and germanes, and none is of Mo, W, Ru, Rh or Ir, nor of an exchange between centres, a silylation, an addition to an oxo or a transfer of O.", "In 47 random cases with a rate, most of them small, a separate search from other random starts gave one over ten times higher in 1 (2%), by 300,000 times, and over ten times lower in 2.", "DFT refines only the potential's lowest saddle for a stage, unless that fails. "], "molecules": {"Cu(acac)2": {"spin": "doublet", "reacting_bonds": ["Cu–O 1.92 Å, order 0.58; summed over that group's 2 donor atoms, 1.16"], "charges_e": ["Cu +0.65"], "dipole_D": 0.0, "symmetry_number": 4}, "SiCl4": {"spin": "singlet", "reacting_bonds": ["Si–Cl 2.02 Å, order 1.25"], "charges_e": ["Si +0.34"], "dipole_D": 0.01, "symmetry_number": 12}, "Cu(acac)Cl": {"spin": "doublet", "reacting_bonds": ["Cu–Cl 2.11 Å, order 1.03"], "charges_e": ["Cu +0.61"], "dipole_D": 6.9, "symmetry_number": 2}, "SiCl3OC(CH3)(CHC(CH3)(O))": {"spin": "singlet", "reacting_bonds": ["Si–O 1.72 Å, order 0.93; summed over that group's 2 donor atoms, 1.65"], "charges_e": ["Si +0.38"], "dipole_D": 8.16, "symmetry_number": 1}}, "reaction_enthalpy_at_298_K_kJ_mol": {"ωB97M-V": 36.5, "PW6B95-D3(BJ)": 33.3, "PBE0-D3(BJ)": 36.5, "r²SCAN-D4": 38.5, "range": "5.2 kJ/mol, 14% of their mean size", "signs": "agree"}, "of_which_zero_point_kJ_mol": 1.2, "reaction_entropy_at_298_K_J_mol_K": 29.5, "ωB97M-V_reaction_free_energy_at_1_bar_kJ_mol": {"100 °C": 25.7, "200 °C": 23.2, "300 °C": 20.8, "400 °C": 18.4}, "paths": [{"whole_spin": "doublet", "tries": 288, "path": "The lowest found. A lower one may exist.", "stages": [{"saddle_between": "the reactants' complex and an intermediate with both the old and the new bonds, by descents on the potential, whose saddle is like this one", "imaginary_mode_cm-1": "48i", "enthalpy_over_the_free_reactants_at_298_K_kJ_mol": {"ωB97M-V": 37.7, "PW6B95-D3(BJ)": 37.9, "PBE0-D3(BJ)": 43.3, "r²SCAN-D4": 48.3, "range": "10.6 kJ/mol, 25% of their mean size", "signs": "agree"}, "of_which_zero_point_kJ_mol": 2.7, "entropy_at_298_K_J_mol_K": -184.5, "parting": ["Cu–O 2.09 Å, order 0.36; summed over that group's 2 donor atoms, 0.55", "Si–Cl 2.16 Å, order 0.90"], "forming": ["Cu–Cl 2.34 Å, order 0.52", "Si–O 1.81 Å, order 0.73"], "charge_on_the_first_reactants_atoms_e": 0.25, "spin_on_them": 0.94, "structure_Å": "Cu 0.00 0.00 0.00; C -1.19 0.70 4.07; H -0.40 0.47 4.80; H -1.06 1.75 3.78; H -2.17 0.56 4.54; C -1.04 -0.16 2.85; O 0.10 -0.06 2.17; C -2.02 -1.00 2.42; H -2.93 -1.07 3.02; C -1.91 -1.88 1.27; C -2.92 -3.00 1.17; H -2.84 -3.65 2.05; H -2.74 -3.59 0.26; H -3.94 -2.58 1.15; O -1.07 -1.76 0.37; C -3.20 2.61 -0.70; H -3.26 3.01 0.32; H -3.99 1.85 -0.80; H -3.37 3.42 -1.42; C -1.86 1.94 -0.89; O -1.61 1.00 -0.06; C -1.01 2.36 -1.92; H -1.34 3.18 -2.56; C 0.25 1.80 -2.18; C 1.09 2.32 -3.32; H 2.05 2.68 -2.91; H 0.60 3.12 -3.87; H 1.32 1.48 -4.00; O 0.78 0.84 -1.52; Cl 1.16 -1.81 4.04; Si 1.81 -0.36 2.71; Cl 2.10 -0.84 0.62; Cl 3.86 -0.80 3.04; Cl 1.99 1.62 3.29"}, {"saddle_between": "an intermediate with both the old and the new bonds and the products' complex, by descents on the potential, whose saddle is like this one", "imaginary_mode_cm-1": "76i", "enthalpy_over_the_free_reactants_at_298_K_kJ_mol": {"ωB97M-V": 16.7, "PW6B95-D3(BJ)": 20.9, "PBE0-D3(BJ)": 29.3, "r²SCAN-D4": 34.8, "range": "18.1 kJ/mol, 71% of their mean size", "signs": "agree"}, "of_which_zero_point_kJ_mol": 2.6, "entropy_at_298_K_J_mol_K": -177.6, "parting": ["Cu–O 2.04 Å, order 0.41; summed over that group's 2 donor atoms, 0.46", "Si–Cl 2.67 Å, order 0.41"], "forming": ["Cu–Cl 2.24 Å, order 0.75", "Si–O 1.67 Å, order 1.02"], "charge_on_the_first_reactants_atoms_e": 0.31, "spin_on_them": 0.91, "structure_Å": "Cu 0.00 0.00 0.00; C 2.38 0.17 3.62; H 3.47 0.12 3.55; H 2.05 1.19 3.83; H 2.07 -0.49 4.44; C 1.74 -0.34 2.35; O 0.85 0.32 1.82; C 2.25 -1.61 1.80; H 3.30 -1.84 1.99; C 1.52 -2.48 1.08; C 2.08 -3.66 0.35; H 3.16 -3.77 0.54; H 1.91 -3.51 -0.73; H 1.56 -4.58 0.65; O 0.18 -2.29 0.89; C 3.60 0.33 -2.17; H 4.13 -0.46 -1.61; H 3.94 1.29 -1.77; H 3.85 0.26 -3.23; C 2.12 0.19 -1.92; O 1.78 0.23 -0.69; C 1.24 0.05 -3.00; H 1.65 0.04 -4.00; C -0.16 -0.04 -2.85; C -1.04 -0.13 -4.08; H -1.66 -1.03 -4.00; H -0.46 -0.15 -5.01; H -1.72 0.73 -4.09; O -0.79 -0.04 -1.75; Cl -1.97 -0.39 0.99; Si -1.01 -2.67 1.99; Cl -0.19 -4.44 2.76; Cl -2.72 -3.42 1.22; Cl -1.07 -1.63 3.74"}], "lowest_complexes_found": [{"what": "the reactants' complex", "enthalpy_over_the_free_reactants_at_298_K_kJ_mol": {"ωB97M-V": -25.2, "PW6B95-D3(BJ)": -24.7, "PBE0-D3(BJ)": -23.0, "r²SCAN-D4": -22.4, "range": "2.8 kJ/mol, 12% of their mean size", "signs": "agree"}, "entropy_at_298_K_J_mol_K": -147.7, "parting": ["Cu–O 1.92 Å, order 0.57; summed over that group's 2 donor atoms, 1.15", "Si–Cl 2.02 Å, order 1.22"], "forming": ["Cu–Cl 3.03 Å, order 0.05", "Si–O 3.68 Å, order 0.00"], "charge_on_the_first_reactants_atoms_e": -0.06, "spin_on_them": 1.0}, {"what": "the products' complex", "enthalpy_over_the_free_reactants_at_298_K_kJ_mol": {"ωB97M-V": -25.8, "PW6B95-D3(BJ)": -26.6, "PBE0-D3(BJ)": -21.7, "r²SCAN-D4": -17.7, "range": "8.9 kJ/mol, 39% of their mean size", "signs": "agree"}, "entropy_at_298_K_J_mol_K": -169.2, "parting": ["Cu–O 3.85 Å, order 0.00", "Si–Cl 4.58 Å, order 0.00"], "forming": ["Cu–Cl 2.14 Å, order 0.93", "Si–O 1.70 Å, order 0.97; summed over that group's 2 donor atoms, 1.74"], "other_bonds_between_the_two": ["Cu–Cl 2.84 Å, order 0.12"], "charge_on_the_first_reactants_atoms_e": 0.49, "spin_on_them": 0.92}, {"what": "an intermediate with both the old and the new bonds", "enthalpy_over_the_free_reactants_at_298_K_kJ_mol": {"ωB97M-V": 21.2, "PW6B95-D3(BJ)": 23.7, "PBE0-D3(BJ)": 31.5, "r²SCAN-D4": 37.1, "range": "15.9 kJ/mol, 56% of their mean size", "signs": "agree"}, "entropy_at_298_K_J_mol_K": -167.9, "parting": ["Cu–O 2.02 Å, order 0.43; summed over that group's 2 donor atoms, 0.49", "Si–Cl 2.45 Å, order 0.59"], "forming": ["Cu–Cl 2.27 Å, order 0.68", "Si–O 1.69 Å, order 0.97"], "charge_on_the_first_reactants_atoms_e": 0.32, "spin_on_them": 0.92}]}], "rates": {"°C": [100, 200, 300, 400], "log10_rate_constant_cm3_per_molecule_and_s": {"ωB97M-V": [-21.4, -20.2, -19.4, -18.8], "PW6B95-D3(BJ)": [-21.5, -20.2, -19.4, -18.8], "PBE0-D3(BJ)": [-22.2, -20.8, -19.9, -19.2], "r²SCAN-D4": [-22.9, -21.4, -20.4, -19.6], "range": [1.5, 1.2, 1.0, 0.8]}, "ωB97M-V_log10_chance_per_collision": [-11.8, -10.6, -9.8, -9.3], "ωB97M-V_limited_at_300_°C_by": "a saddle", "ωB97M-V_tunnelling_factor_at_the_highest_saddle": [1.0, 1.0, 1.0, 1.0]}, "run_times": ["search over shapes, conformers and spins, with the learned potential OrbMol-v2 (29 atoms): 70 s on 16 vCPUs (Intel Xeon).", "ωB97X-D3(BJ) relaxations and vibrations, and single points in four functionals, in PySCF, 2 runs (18 to 29 atoms): 1,150 to 5,651 s each on 16 vCPUs (AMD EPYC).", "search over shapes, conformers and spins, with the learned potential OrbMol-v2, 3 runs (5 to 18 atoms): 10 to 119 s each on 4 vCPUs (AMD EPYC, Intel Xeon).", "ωB97X-D3(BJ) relaxations and vibrations, and single points in four functionals, in PySCF, 2 runs (5 to 16 atoms): 105 to 1,655 s each on 8 vCPUs (AMD EPYC, Intel Xeon).", "search for a reaction's path, with the learned potential OrbMol-v2, 2 runs (34 atoms): 1,737 to 4,608 s each on 16 vCPUs (AMD EPYC).", "ωB97X-D3(BJ) saddle search and vibrations, and single points in four functionals, in PySCF, 2 runs (34 atoms): 19,421 to 20,885 s each on 32 vCPUs (AMD EPYC).", "ωB97X-D3(BJ) relaxation of a complex, its vibrations, and single points in four functionals, in PySCF, 3 runs (34 atoms): 16,811 to 24,792 s each on 32 vCPUs (AMD EPYC)."]}